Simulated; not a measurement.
{"material": "Imma NiFe₂O₄(011) [spinel (111)] on P6₃/mmc Al₅C₃N(0001)", "family": "junctions of semiconductors and insulators", "design": {"substrate": "Al5C3N", "film": "NiFe2O4", "fit": 1}, "method": "One abrupt interface between two stoichiometric slabs in vacuum, at 0 K, with the film strained to the substrate. Indices are on the axes of each space group's standard setting. Each crystal was relaxed beforehand in r²SCAN+rVV10 in VASP. The learned potential PET-MAD ranked its faces and endings, and with D3 chose the arrangement, and but for magnetic metals and some other magnets set the film's thinning and inner displacements and each slab's far face, which DFT holds as they are. r²SCAN+rVV10 in our DFT code (PAW, 480 eV, dipole correction) relaxed up to 6 Å on each side of the interface, and the same atoms of each slab alone, for up to three pairs of endings. The values are those of the pair with the highest work of separation less the cost of its two cuts, which is the potential's less what the bare slabs gain in DFT. Band edges are those of the unstrained bulk crystals in HSE06, plus any spin–orbit shift from r²SCAN in VASP, lined up by the atoms' potentials in each slab's middle, and followed to the interface along any field there.", "check_against_measurements": {"summary": "The valence offsets were compared with published measurements on 103 pairs, whatever face was measured, and the conduction offsets on 40, many of them derived from measured gaps. They were 0.91 and 0.93 eV off (root mean square). Half of the valence offsets were within 0.38 eV, but 19 missed by over 1 eV, and the worst by 3.9 eV. Sorted afterwards, those with a face that is said to be made neutral by a partly filled plane, or with a warning of a field, did no better than predicting no change, and those with a gap of over 6 eV were about 1.2 eV off. The work and the dipole are unchecked. About a fifth of the library was added after this comparison: most of its magnets, ordered alloys and semimetals, every crystal of over 24 atoms, and those with Pr, Nd or a noble gas.", "properties": {"valence offset": {"bar": "missed, with a mean error in a change of 0.92 eV, against a bar of 0.35 and 1.76 for predicting no change", "least_change_taken_as_resolved": "0.95 eV"}, "conduction offset": {"bar": "missed, with a mean error in a change of 0.70 eV, against a bar of 0.35 and 1.42 for predicting no change", "least_change_taken_as_resolved": "0.95 eV"}}}, "warnings": ["HSE06 can miss a magnet's gap by over 1 eV. It makes those of iron(III)'s and chromium(III)'s oxides too wide, and those of manganese(II)'s compounds too narrow.", "NiFe₂O₄ is an ordered cell, which stands for a crystal whose mixed atoms are usually disordered.", "Nothing tests how far the two crystals would react in time, or whether this interface could be grown. Other faces, endings or oxygen contents can give very different values."], "caution": "Some of these results are doubtful; see the notes after them.", "substrate": {"formula": "Al5C3N", "space_group": "P6_3/mmc", "lattice_lengths_A": [3.322, 3.322, 20.757], "face": "(0001)", "cells_in_the_ending": 1, "outer_planes_before_relaxing": "AlC, Al at 2.2 Å", "on_the_relaxed_bare_face": "each element's outermost atom lies at a depth of 0.0 Å for Al, 0.2 Å for C and 8.4 Å for N", "hse06_gap_eV": 2.3, "r2scan_rvv10_gap_without_spin_orbit_coupling_eV": 1.8, "spin_orbit_coupling_included": false, "bare_ionisation_energy_eV": 4.83, "bare_electron_affinity_eV": 2.53}, "film": {"formula": "NiFe2O4", "space_group": "Imma", "lattice_lengths_A": [5.864, 5.865, 8.24], "face": "(011)", "cells_in_the_ending": 2, "outer_planes_before_relaxing": "O₄, Fe₂ at 0.6 Å, Ni₂ at 1.2 Å, Fe₂ at 1.8 Å", "on_the_relaxed_bare_face": "each element's outermost atom lies at a depth of 0.0 Å for O, 0.6 Å for Fe and 0.9 Å for Ni", "note": "The lattice lengths are the unstrained crystal's, and the bare levels the strained film's.", "hse06_gap_eV": 2.51, "r2scan_rvv10_gap_without_spin_orbit_coupling_eV": 0.65, "spin_orbit_coupling_included": false, "bare_ionisation_energy_eV": 7.64, "bare_electron_affinity_eV": 5.12}, "fit": "2 cells of NiFe₂O₄(011) on 6 of Al₅C₃N(0001), with [1-11] along [1-100], in 57.4 Å² and 248 atoms; the film is strained by −1.5% and −1.9% in the plane and +1.1% along its normal", "values": {"valence_offset_eV": -0.96, "conduction_offset_eV": -0.75, "work_of_separation_J_per_m2": 1.95, "shortest_distance_across_A": 1.81, "interface_dipole_eV": 1.85, "alignment": "staggered (type II), with the lower conduction edge in NiFe₂O₄ and the higher valence edge in Al₅C₃N"}, "standard_errors": {}, "definitions": {"valence_offset_eV": "The film's valence edge less the substrate's.", "conduction_offset_eV": "The film's conduction edge less the substrate's.", "work_of_separation_J_per_m2": "The energy to part the interface into two relaxed slabs, with the film still strained.", "shortest_distance_across_A": "The shortest distance between an atom of the substrate and one of the film.", "interface_dipole_eV": "How far joining raises the film's levels against the substrate's, from where a common vacuum level puts them."}, "search": ["the learned potential PET-MAD, with D3's dispersion, relaxed 96 placings of 6 pairs of endings, and has a work of separation of 1.63 J/m² for this one", "Al₅C₃N ends, before relaxing and in one cell of its face, in AlC, Al at 2.2 Å", "NiFe₂O₄(011) is made neutral by a partly filled outer plane, and ends, before relaxing and in 2 cells of its face, in O₄, Fe₂ at 0.6 Å, Ni₂ at 1.2 Å, Fe₂ at 1.8 Å", "NiFe₂O₄'s indices are on its ordered cell's axes, and its (011) is the (111) face of its parent spinel", "the potential has no spin, and was given Mg in place of Ni and Ga in place of Fe"], "other_endings": ["in the same DFT with NiFe₂O₄ ending in O₄, Fe₂ at 0.6 Å, Ni₂ at 1.2 Å, Fe₂ at 1.9 Å, which ranks 0.07 J/m² behind: valence offset −0.92 eV, conduction offset −0.71 eV, dipole +1.43 eV and work of separation 2.09 J/m², with a bare ionisation energy of 7.17 eV for NiFe₂O₄ and O–Al nearest across (its joined cell's furthest atom, of O, moved 1.40 Å; less sure, for next to no gap in the joined cell, a rearranged joined cell and a rearranged bare slab)", "in the same DFT with Al₅C₃N ending in AlN, AlC at 2.1 Å, which ranks 0.27 J/m² behind: valence offset −1.20 eV, conduction offset −0.98 eV, dipole +1.17 eV and work of separation 1.69 J/m², with a bare ionisation energy of 5.27 eV for Al₅C₃N and O–Al nearest across (its joined cell's furthest atom, of O, moved 1.28 Å; less sure, for a field in a slab, charge in r²SCAN's own bands and a rearranged joined cell)"], "bonding": "shortest distance across 1.81 Å (O–Al, the film's atom first); contacts within 1.17 times their covalent radii and 0.7 Å of both atoms' shortest: O–Al 7.0 per nm² at 1.81 Å, Fe–C 3.5 per nm² at 2.15 Å", "magnetism": ["bulk NiFe₂O₄ is ferrimagnetic, with 1.5 µB on Ni, 4.0 µB on Fe and 3.8 µB on Fe (opposed) and 2.0 µB for each formula unit, which came lowest from 7 collinear starts in VASP's r²SCAN before it was relaxed, by 57 meV for each magnetic atom; longer and non-collinear orders weren't tried, and the real crystal's may differ", "in our DFT code's spheres, which differ from VASP's, its magnetic atoms nearest the interface have 1.5 µB on Ni and 3.5 µB on Fe, against 1.5 µB on Ni and 3.5 µB on Fe at the bare face; inside the slab they have 1.5 µB on Ni and 3.5 to 3.8 µB on Fe", "with spins started as in the bulk, the joined cell has 40.0 µB, and its parts 40.0"], "moments_of_the_structures_atoms_bohr_magnetons": [-0.0, -0.0, -0.0, -0.0, -0.0, -0.0, -0.0, -0.0, -0.0, -0.0, -0.0, -0.0, -0.0, -0.0, -0.0, -0.0, -0.05, -0.0, -0.0, -0.0, 0.0, -0.0, 0.0, -0.0, -0.0, -0.0, -0.0, -0.0, -0.0, -0.0, -0.0, -0.0, -0.01, -0.01, -0.15, -0.01, -0.0, -0.0, 0.0, -0.0, 0.0, -0.0, -0.0, -0.0, -0.0, -0.0, -0.0, -0.0, -0.0, -0.0, -0.01, -0.01, -0.15, -0.01, -0.0, -0.0, 0.0, -0.0, -0.0, -0.0, -0.0, -0.0, -0.0, -0.0, -0.0, -0.0, -0.0, -0.0, -0.0, 0.0, -0.03, -0.0, -0.0, -0.0, 0.0, -0.0, -0.0, -0.0, -0.0, -0.0, -0.0, -0.0, -0.0, -0.0, -0.0, -0.0, -0.0, 0.0, -0.03, -0.0, -0.0, -0.0, -0.0, -0.0, -0.0, -0.0, -0.0, -0.0, -0.0, -0.0, -0.0, -0.0, -0.0, -0.0, -0.0, -0.0, -0.05, -0.0, 0.37, 0.37, 0.41, 0.41, 1.6, 3.65, 3.65, 1.6, 3.65, 3.65, 0.04, 0.04, 0.12, 0.12, 0.08, 0.08, 0.08, 0.08, -3.48, -3.48, 1.59, 1.59, -3.43, -3.43, 0.06, 0.06, 0.06, 0.06, 0.13, 0.13, 0.11, 0.11, 1.54, 3.75, 3.74, 1.54, 3.75, 3.74, 0.12, 0.12, 0.1, 0.1, 0.03, 0.04, 0.03, 0.04, -3.47, -3.47, 1.54, 1.54, -3.47, -3.47, 0.04, 0.04, 0.04, 0.04, 0.11, 0.11, 0.11, 0.11, 1.54, 3.77, 3.75, 1.54, 3.77, 3.75, 0.11, 0.11, 0.11, 0.11, 0.03, 0.04, 0.03, 0.04, -3.47, -3.47, 1.54, 1.54, -3.47, -3.47, 0.03, 0.04, 0.03, 0.04, 0.11, 0.11, 0.11, 0.11, 1.54, 3.77, 3.75, 1.54, 3.77, 3.75, 0.11, 0.11, 0.11, 0.11, 0.03, 0.04, 0.03, 0.04, -3.47, -3.47, 1.54, 1.54, -3.5, -3.5, 0.04, 0.05, 0.04, 0.05, 0.1, 0.1, 0.12, 0.12, 1.51, 3.72, 3.78, 1.51, 3.72, 3.78, 0.14, 0.14, 0.19, 0.19, 0.0, 0.04, 0.0, 0.04, -3.62, -3.62, 1.52, 1.52, -3.5, -3.5, -0.15, -0.15, -0.15, -0.15], "structure": {"cell_A": [[0.0, 5.754, 0.0], [-9.967, 0.0, 0.0], [0.0, 0.0, 57.6]], "symbols": "Al N Al C Al C Al C Al Al N Al C Al C Al C Al Al N Al C Al C Al C Al Al N Al C Al C Al C Al Al N Al C Al C Al C Al Al N Al C Al C Al C Al Al N Al C Al C Al C Al Al N Al C Al C Al C Al Al N Al C Al C Al C Al Al N Al C Al C Al C Al Al N Al C Al C Al C Al Al N Al C Al C Al C Al O O O O Ni Fe Fe Ni Fe Fe O O O O O O O O Fe Fe Ni Ni Fe Fe O O O O O O O O Ni Fe Fe Ni Fe Fe O O O O O O O O Fe Fe Ni Ni Fe Fe O O O O O O O O Ni Fe Fe Ni Fe Fe O O O O O O O O Fe Fe Ni Ni Fe Fe O O O O O O O O Ni Fe Fe Ni Fe Fe O O O O O O O O Fe Fe Ni Ni Fe Fe O O O O O O O O Ni Fe Fe Ni Fe Fe O O O O O O O O Fe Fe Ni Ni Fe Fe O O O O", "substrate_atoms": 108, "positions_from_the_learned_potential_A": [[-4.98, 0.96, 6.77], [-6.64, 5.75, 6.63], [-6.64, 5.75, 8.66], [-4.98, 0.96, 8.98], [-4.98, 0.96, 10.89], [-6.64, 0.0, 11.88], [-6.64, 1.92, 12.87], [-6.64, 1.92, 14.79], [-6.64, 0.0, 15.08], [-6.64, 1.92, 17.07], [-6.64, 0.0, 17.07], [-6.64, 0.0, 19.06], [-6.64, 1.92, 19.35], [-6.67, 1.95, 21.27], [-6.66, 5.73, 22.25], [-5.0, 0.97, 23.15], [-4.98, 0.95, 25.0], [-6.61, 0.11, 25.55], [-6.64, 3.83, 6.77], [-8.3, 2.87, 6.63], [-8.3, 2.87, 8.66], [-6.64, 3.83, 8.98], [-6.64, 3.84, 10.89], [-8.31, 2.88, 11.88], [-8.31, 4.8, 12.87], [-8.31, 4.8, 14.79], [-8.31, 2.88, 15.08], [-8.31, 4.8, 17.07], [-8.31, 2.88, 17.07], [-8.31, 2.88, 19.06], [-8.31, 4.8, 19.35], [-8.26, 4.79, 21.27], [-8.28, 2.88, 22.26], [-6.62, 3.86, 23.34], [-6.66, 3.84, 25.36], [-8.37, 2.87, 25.31], [-1.66, 0.96, 6.77], [-3.32, 5.75, 6.63], [-3.32, 5.75, 8.66], [-1.66, 0.96, 8.98], [-1.66, 0.96, 10.89], [-3.32, -0.0, 11.88], [-3.32, 1.92, 12.87], [-3.32, 1.92, 14.79], [-3.32, -0.0, 15.08], [-3.32, 1.92, 17.07], [-3.32, -0.0, 17.07], [-3.32, -0.0, 19.06], [-3.32, 1.92, 19.35], [-3.28, 1.91, 21.27], [-3.3, 0.0, 22.26], [-1.63, 0.98, 23.34], [-1.68, 0.96, 25.36], [-3.39, 5.74, 25.31], [-3.32, 3.83, 6.77], [-4.98, 2.87, 6.63], [-4.98, 2.87, 8.66], [-3.32, 3.83, 8.98], [-3.32, 3.84, 10.89], [-4.98, 2.88, 11.88], [-4.98, 4.8, 12.87], [-4.98, 4.8, 14.79], [-4.98, 2.88, 15.08], [-4.98, 4.8, 17.07], [-4.98, 2.88, 17.07], [-4.98, 2.88, 19.06], [-4.98, 4.8, 19.35], [-4.99, 4.76, 21.27], [-5.0, 2.9, 22.25], [-3.33, 3.81, 23.27], [-3.34, 3.84, 25.2], [-4.94, 2.77, 25.56], [-8.3, 0.96, 6.77], [-9.96, 5.75, 6.63], [-9.97, 5.75, 8.66], [-8.3, 0.96, 8.98], [-8.31, 0.96, 10.89], [0.0, 0.0, 11.88], [-0.0, 1.92, 12.87], [-0.0, 1.92, 14.79], [0.0, 0.0, 15.08], [-0.0, 1.92, 17.07], [0.0, 0.0, 17.07], [0.0, 0.0, 19.06], [-0.0, 1.92, 19.35], [-0.01, 1.89, 21.27], [-0.02, 0.02, 22.25], [-8.31, 0.93, 23.27], [-8.33, 0.96, 25.2], [-9.93, 5.65, 25.56], [-9.97, 3.83, 6.77], [-1.66, 2.87, 6.63], [-1.66, 2.87, 8.66], [-9.96, 3.83, 8.98], [-9.97, 3.84, 10.89], [-1.66, 2.88, 11.88], [-1.66, 4.8, 12.87], [-1.66, 4.8, 14.79], [-1.66, 2.88, 15.08], [-1.66, 4.8, 17.07], [-1.66, 2.88, 17.07], [-1.66, 2.88, 19.06], [-1.66, 4.8, 19.35], [-1.69, 4.83, 21.27], [-1.68, 2.86, 22.25], [-0.01, 3.85, 23.15], [-9.96, 3.83, 25.0], [-1.62, 2.98, 25.55], [-9.93, 4.21, 50.97], [-4.95, 1.33, 50.97], [-1.8, 1.05, 50.89], [-6.78, 3.93, 50.89], [-0.88, 2.63, 49.99], [-0.87, 5.48, 49.92], [-3.4, 1.18, 49.9], [-5.86, 5.51, 49.99], [-5.86, 2.6, 49.92], [-8.38, 4.05, 49.91], [-0.05, 4.02, 48.6], [-5.04, 1.14, 48.6], [-2.54, 5.47, 48.81], [-7.53, 2.6, 48.82], [-0.09, 1.13, 48.86], [-2.55, 2.56, 48.85], [-5.07, 4.01, 48.86], [-7.54, 5.43, 48.85], [-8.39, 1.12, 48.09], [-3.41, 3.99, 48.09], [-1.7, 1.18, 47.54], [-6.69, 4.05, 47.54], [-5.0, 1.21, 46.78], [-0.02, 4.08, 46.78], [-3.25, 1.22, 46.22], [-0.88, 5.61, 46.23], [-8.24, 4.1, 46.22], [-5.86, 2.73, 46.22], [-0.92, 2.55, 46.2], [-5.9, 5.42, 46.2], [-3.39, 4.02, 46.21], [-8.37, 1.14, 46.21], [-2.54, 5.49, 45.08], [-2.54, 2.61, 45.08], [-5.03, 4.05, 45.08], [-7.52, 2.61, 45.08], [-7.52, 5.49, 45.08], [-0.04, 1.17, 45.08], [-1.66, 1.18, 43.94], [-6.65, 4.06, 43.94], [-4.15, 2.63, 43.91], [-9.13, 5.51, 43.91], [-1.83, 4.04, 43.93], [-4.25, 5.39, 43.91], [-6.81, 1.16, 43.93], [-9.23, 2.51, 43.91], [-0.12, 4.02, 43.26], [-5.1, 1.14, 43.26], [-3.37, 4.04, 42.66], [-8.36, 1.16, 42.66], [-6.62, 4.05, 42.07], [-1.64, 1.17, 42.07], [-4.92, 4.03, 41.4], [-2.5, 2.68, 41.42], [-9.9, 1.16, 41.4], [-7.48, 5.56, 41.42], [-2.6, 5.44, 41.42], [-7.58, 2.56, 41.42], [-5.08, 1.14, 41.38], [-0.1, 4.01, 41.38], [-4.21, 2.58, 40.25], [-4.21, 5.46, 40.25], [-6.7, 1.15, 40.25], [-9.2, 5.46, 40.25], [-9.2, 2.58, 40.25], [-1.72, 4.02, 40.25], [-3.34, 4.03, 39.11], [-8.32, 1.16, 39.11], [-5.83, 5.49, 39.08], [-0.84, 2.61, 39.08], [-3.5, 1.13, 39.09], [-5.93, 2.49, 39.08], [-8.49, 4.01, 39.09], [-0.94, 5.36, 39.08], [-1.8, 1.12, 38.43], [-6.78, 4.0, 38.43], [-5.05, 1.13, 37.83], [-0.07, 4.01, 37.83], [-8.3, 1.15, 37.24], [-3.32, 4.02, 37.24], [-6.6, 1.13, 36.57], [-4.17, 5.53, 36.59], [-1.61, 4.01, 36.57], [-9.16, 2.66, 36.59], [-4.27, 2.54, 36.59], [-9.26, 5.41, 36.59], [-6.76, 3.99, 36.55], [-1.78, 1.11, 36.55], [-5.89, 5.44, 35.42], [-5.89, 2.56, 35.42], [-8.38, 4.0, 35.42], [-0.9, 2.56, 35.42], [-0.9, 5.44, 35.42], [-3.4, 1.12, 35.42], [-5.02, 1.13, 34.28], [-0.03, 4.01, 34.28], [-7.5, 2.58, 34.25], [-2.52, 5.46, 34.25], [-5.18, 3.99, 34.26], [-7.6, 5.34, 34.25], [-0.2, 1.11, 34.26], [-2.62, 2.46, 34.25], [-3.47, 3.97, 33.6], [-8.46, 1.09, 33.6], [-6.72, 3.98, 33.0], [-1.74, 1.11, 33.0], [-0.05, 4.05, 32.39], [-5.03, 1.18, 32.39], [-8.29, 4.03, 31.75], [-5.92, 2.65, 31.75], [-3.31, 1.16, 31.75], [-0.94, 5.53, 31.75], [-5.87, 5.37, 31.7], [-0.89, 2.5, 31.7], [-8.43, 1.13, 31.72], [-3.45, 4.0, 31.72], [-7.63, 2.6, 30.55], [-7.52, 5.46, 30.67], [-0.07, 1.05, 30.57], [-2.65, 5.48, 30.55], [-2.53, 2.58, 30.67], [-5.06, 3.93, 30.57], [-6.68, 4.0, 29.45], [-1.69, 1.12, 29.44], [-9.11, 5.4, 29.59], [-4.13, 2.52, 29.59], [-6.85, 1.13, 29.55], [-9.21, 2.43, 29.11], [-1.86, 4.01, 29.55], [-4.23, 5.31, 29.1], [-5.21, 1.12, 28.72], [-0.22, 4.0, 28.72], [-8.3, 0.82, 28.12], [-3.32, 3.7, 28.12], [-1.41, 1.13, 27.57], [-6.39, 4.01, 27.57], [-0.09, 5.56, 27.4], [-6.48, 0.09, 27.37], [-5.07, 2.68, 27.4], [-1.5, 2.97, 27.37]], "relaxed_positions_A": [[-4.98, 0.96, 6.77], [-6.64, 5.75, 6.63], [-6.64, 5.75, 8.66], [-4.98, 0.96, 8.98], [-4.98, 0.96, 10.89], [-6.64, 0.0, 11.88], [-6.64, 1.92, 12.87], [-6.64, 1.92, 14.79], [-6.64, 0.0, 15.08], [-6.64, 1.92, 17.07], [-6.64, 0.0, 17.07], [-6.64, 0.0, 19.06], [-6.64, 1.92, 19.35], [-6.66, 1.96, 21.26], [-6.65, 5.73, 22.25], [-5.0, 0.97, 23.18], [-4.97, 0.95, 25.05], [-6.63, 0.13, 25.59], [-6.64, 3.83, 6.77], [-8.3, 2.87, 6.63], [-8.3, 2.87, 8.66], [-6.64, 3.83, 8.98], [-6.64, 3.84, 10.89], [-8.31, 2.88, 11.88], [-8.31, 4.8, 12.87], [-8.31, 4.8, 14.79], [-8.31, 2.88, 15.08], [-8.31, 4.8, 17.07], [-8.31, 2.88, 17.07], [-8.31, 2.88, 19.06], [-8.31, 4.8, 19.35], [-8.27, 4.78, 21.26], [-8.28, 2.89, 22.25], [-6.62, 3.85, 23.34], [-6.65, 3.84, 25.37], [-8.36, 2.85, 25.36], [-1.66, 0.96, 6.77], [-3.32, 5.75, 6.63], [-3.32, 5.75, 8.66], [-1.66, 0.96, 8.98], [-1.66, 0.96, 10.89], [-3.32, 0.0, 11.88], [-3.32, 1.92, 12.87], [-3.32, 1.92, 14.79], [-3.32, 0.0, 15.08], [-3.32, 1.92, 17.07], [-3.32, 0.0, 17.07], [-3.32, 0.0, 19.06], [-3.32, 1.92, 19.35], [-3.28, 1.9, 21.26], [-3.3, 0.01, 22.25], [-1.64, 0.98, 23.34], [-1.66, 0.96, 25.37], [-3.38, 5.73, 25.36], [-3.32, 3.83, 6.77], [-4.98, 2.87, 6.63], [-4.98, 2.87, 8.66], [-3.32, 3.83, 8.98], [-3.32, 3.84, 10.89], [-4.98, 2.88, 11.88], [-4.98, 4.8, 12.87], [-4.98, 4.8, 14.79], [-4.98, 2.88, 15.08], [-4.98, 4.8, 17.07], [-4.98, 2.88, 17.07], [-4.98, 2.88, 19.06], [-4.98, 4.8, 19.35], [-5.01, 4.77, 21.26], [-5.0, 2.9, 22.25], [-3.32, 3.82, 23.22], [-3.33, 3.85, 25.12], [-4.89, 2.79, 25.59], [-8.3, 0.96, 6.77], [-9.96, 5.75, 6.63], [-9.97, 5.75, 8.66], [-8.3, 0.96, 8.98], [-8.31, 0.96, 10.89], [0.0, 0.0, 11.88], [0.0, 1.92, 12.87], [0.0, 1.92, 14.79], [0.0, 0.0, 15.08], [0.0, 1.92, 17.07], [0.0, 0.0, 17.07], [0.0, 0.0, 19.06], [0.0, 1.92, 19.35], [-0.02, 1.9, 21.26], [-0.02, 0.02, 22.25], [-8.31, 0.94, 23.22], [-8.31, 0.97, 25.12], [-9.87, 5.67, 25.59], [-9.97, 3.83, 6.77], [-1.66, 2.87, 6.63], [-1.66, 2.87, 8.66], [-9.96, 3.83, 8.98], [-9.97, 3.84, 10.89], [-1.66, 2.88, 11.88], [-1.66, 4.8, 12.87], [-1.66, 4.8, 14.79], [-1.66, 2.88, 15.08], [-1.66, 4.8, 17.07], [-1.66, 2.88, 17.07], [-1.66, 2.88, 19.06], [-1.66, 4.8, 19.35], [-1.67, 4.84, 21.26], [-1.67, 2.86, 22.25], [-0.01, 3.84, 23.18], [-9.95, 3.83, 25.05], [-1.64, 3.01, 25.59], [-9.91, 4.24, 51.03], [-4.93, 1.36, 51.03], [-1.77, 1.08, 50.94], [-6.76, 3.96, 50.94], [-0.85, 2.66, 50.04], [-0.85, 5.51, 49.98], [-3.38, 1.21, 49.96], [-5.84, 5.54, 50.04], [-5.84, 2.63, 49.97], [-8.36, 4.09, 49.96], [-0.03, 4.06, 48.65], [-5.01, 1.18, 48.65], [-2.52, 5.51, 48.87], [-7.51, 2.63, 48.87], [-0.07, 1.16, 48.91], [-2.53, 2.59, 48.9], [-5.05, 4.04, 48.91], [-7.52, 5.47, 48.9], [-8.37, 1.15, 48.15], [-3.38, 4.03, 48.15], [-1.68, 1.21, 47.59], [-6.66, 4.09, 47.59], [-4.98, 1.24, 46.84], [0.0, 4.12, 46.84], [-3.23, 1.25, 46.28], [-0.86, 5.64, 46.28], [-8.22, 4.13, 46.28], [-5.84, 2.76, 46.28], [-0.9, 2.58, 46.26], [-5.88, 5.46, 46.26], [-3.37, 4.05, 46.27], [-8.35, 1.17, 46.27], [-2.51, 5.52, 45.13], [-2.51, 2.64, 45.13], [-5.01, 4.08, 45.13], [-7.5, 2.64, 45.13], [-7.5, 5.52, 45.13], [-0.02, 1.2, 45.13], [-1.64, 1.21, 44.0], [-6.63, 4.09, 44.0], [-4.13, 2.67, 43.96], [-9.11, 5.54, 43.96], [-1.8, 4.07, 43.98], [-4.23, 5.42, 43.96], [-6.79, 1.19, 43.98], [-9.21, 2.55, 43.96], [-0.1, 4.06, 43.31], [-5.08, 1.18, 43.31], [-3.35, 4.07, 42.72], [-8.33, 1.19, 42.72], [-6.6, 4.08, 42.12], [-1.62, 1.21, 42.12], [-4.9, 4.07, 41.46], [-2.47, 2.71, 41.47], [-9.88, 1.19, 41.46], [-7.46, 5.59, 41.47], [-2.58, 5.47, 41.47], [-7.56, 2.6, 41.47], [-5.06, 1.17, 41.44], [-0.08, 4.05, 41.44], [-4.19, 2.62, 40.3], [-4.19, 5.49, 40.3], [-6.68, 1.18, 40.3], [-9.17, 5.49, 40.3], [-9.17, 2.62, 40.3], [-1.7, 4.06, 40.3], [-3.32, 4.07, 39.17], [-8.3, 1.19, 39.17], [-5.8, 5.52, 39.13], [-0.82, 2.64, 39.13], [-3.48, 1.17, 39.15], [-5.9, 2.52, 39.13], [-8.46, 4.05, 39.15], [-0.92, 5.4, 39.13], [-1.78, 1.15, 38.48], [-6.76, 4.03, 38.48], [-5.03, 1.17, 37.89], [-0.04, 4.04, 37.89], [-8.28, 1.18, 37.29], [-3.29, 4.06, 37.29], [-6.57, 1.17, 36.63], [-4.15, 5.57, 36.64], [-1.59, 4.04, 36.63], [-9.13, 2.69, 36.64], [-4.25, 2.57, 36.64], [-9.23, 5.45, 36.64], [-6.74, 4.02, 36.61], [-1.75, 1.14, 36.61], [-5.87, 5.47, 35.47], [-5.87, 2.59, 35.47], [-8.36, 4.03, 35.47], [-0.88, 2.59, 35.47], [-0.88, 5.47, 35.47], [-3.37, 1.15, 35.47], [-4.99, 1.16, 34.34], [-0.01, 4.04, 34.34], [-7.48, 2.62, 34.3], [-2.5, 5.49, 34.3], [-5.16, 4.02, 34.32], [-7.58, 5.37, 34.3], [-0.17, 1.14, 34.32], [-2.6, 2.5, 34.3], [-3.45, 4.0, 33.65], [-8.43, 1.13, 33.65], [-6.7, 4.02, 33.06], [-1.72, 1.14, 33.06], [-0.08, 4.04, 32.46], [-5.06, 1.17, 32.46], [-8.3, 4.01, 31.84], [-5.93, 2.66, 31.8], [-3.32, 1.13, 31.84], [-0.95, 5.54, 31.8], [-5.88, 5.38, 31.77], [-0.89, 2.51, 31.77], [-8.42, 1.13, 31.77], [-3.43, 4.0, 31.77], [-7.61, 2.59, 30.61], [-7.53, 5.42, 30.71], [-0.08, 1.1, 30.57], [-2.63, 5.47, 30.61], [-2.54, 2.54, 30.71], [-5.06, 3.98, 30.57], [-6.72, 3.97, 29.43], [-1.74, 1.09, 29.43], [-9.14, 5.34, 29.64], [-4.16, 2.47, 29.64], [-6.81, 1.16, 29.58], [-9.22, 2.39, 29.21], [-1.83, 4.04, 29.58], [-4.24, 5.27, 29.21], [-5.18, 1.11, 28.69], [-0.2, 3.99, 28.69], [-8.29, 0.78, 28.26], [-3.31, 3.66, 28.26], [-1.49, 1.08, 27.51], [-6.47, 3.96, 27.51], [0.04, 5.65, 27.4], [-6.56, 0.11, 27.4], [-4.94, 2.77, 27.4], [-1.57, 2.99, 27.4]], "largest_force_eV_per_A": 0.079}, "notes_on_the_results": {"warnings": ["NiFe₂O₄'s bare levels, and so the dipole, are those of its partly filled plane, and may be far from a real surface's. So may the line-up, where the crystals hardly bond.", "The joined cell has rearranged, moving an atom of O in NiFe₂O₄ by 1.3 Å, and another search could end elsewhere."]}, "run_times": ["structure search with the learned potential PET-MAD and D3 (248 atoms): 1,254 s on 16 vCPUs (AMD EPYC).", "r²SCAN+rVV10 potentials and edges of a bulk crystal in our DFT code, 2 runs (14 to 18 atoms): 10 to 14 s each on 16 vCPUs (AMD EPYC).", "HSE06 band edges of a bulk crystal in our DFT code, 2 runs (14 to 18 atoms): 8 to 34 s each on 16 vCPUs (AMD EPYC).", "r²SCAN+rVV10 relaxation of a slab in our DFT code, 4 runs (248 atoms): 736 to 4,012 s each on 60 vCPUs (Intel Xeon).", "r²SCAN+rVV10 single point of a slab in our DFT code, 3 runs (248 atoms): 417 to 784 s each on 60 vCPUs (Intel Xeon).", "r²SCAN+rVV10 relaxation of a slab in our DFT code, 4 runs (108 to 140 atoms): 67 to 2,333 s each on 16 vCPUs (Intel Xeon).", "r²SCAN+rVV10 single point of a slab in our DFT code, 4 runs (108 to 140 atoms): 29 to 367 s each on 16 vCPUs (AMD EPYC, Intel Xeon)."]}